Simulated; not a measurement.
{"formula": "Sc4NbGa3", "space_group": "I4/mcm", "property": "magnetic ground state among collinear orders", "method": {"name": "r²SCAN", "program": "dft", "known_error": "On metals with no moment on V to Ni or in an f shell in our tests, it told rightly whether a magnet has a net moment or is an antiferromagnet in 4 of 7, gave moments to 7 of 18 that have no magnetic order, and made weak magnets' moments several times too large. Its competing phases and elements may have used any of our builds. Put on one zero, their energies agreed within 0.13 meV per atom in nine of ten, but about one magnetic run in fifty ended in another state."}, "notes": ["The moments are spins alone, and a site's is that within a sphere whose radius is about 0.4 of its atom's shortest bond."], "caution": "Some of these results are doubtful; see the notes after them.", "structure": {"cell": {"a": 10.851, "c": 5.242}, "sites": [["Sc", "16k", 0.0815, 0.2208, 0], ["Nb", "4b", 0, 0.5, 0.25], ["Ga", "4a", 0, 0, 0.25], ["Ga", "8h", 0.1591, 0.6591, 0]], "relaxed_in": "r²SCAN", "starting_structure": "a guess, made by putting other elements into another crystal's structure, and relaxing or resizing it with learned potentials"}, "values": {"magnetic_order": "antiferromagnetic", "kind_of_order_is_decided_in_this_method": true, "net_moment_μB_per_formula_unit": 0.0, "site_moments_μB": {"Sc": [0.04, -0.04], "Nb": [0.16, -0.16]}, "list_of_orders": [{"order": "the ground state's order (spins opposed in all of the Nb–Nb pairs at 7.67 Å)", "energy_meV_per_magnetic_atom": -8.4}, {"order": "parallel spins (0.1 μB on Nb)", "energy_meV_per_magnetic_atom": 0}, {"order": "no moments", "energy_meV_per_magnetic_atom": 9.2}]}, "ground_state": {"method": "r²SCAN", "program": "dft", "energy_above_hull_meV_per_atom": 0}, "notes_on_the_results": {"notes": ["By their coarse meshes of k-points, the list's energies can be several meV off.", "Spins are parallel out to 5.24 Å, and opposed in all of the Nb–Nb pairs at 7.67 Å and in none at 7.86 Å. The spins form alternating (100) layers, 5.4 Å apart. Only some starts reach its moments, and DFT often gives such a metal moments that the real one lacks, so this one's may not be real.", "This is the lowest state found from eight collinear starts. The list's distances and energies, per Nb, are from rougher runs with fewer k-points, on the structure relaxed from parallel spins. With the full k-points, and relaxed only where that promised a gain, this state lies 8.8 meV per Nb below parallel spins. Relaxing this order promised next to no gain, so its structure is the one to which the parallel start relaxed."]}}